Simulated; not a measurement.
{"formula": "FrK2Ag3P2", "space_group": "R-3m", "property": "band gap", "method": {"name": "HSE06, without phonons or spin–orbit coupling, but for the values that name the coupling", "program": "dft", "known_error": "In our tests on 80 compounds of Cu or Ag, HSE06 missed the measured gap by 0.35 eV on average, and was usually too narrow."}, "notes": ["The change that spin–orbit coupling makes to the gap is from HSE06 made self-consistent with it.", "Coordinates of k are in the reciprocal axes of the conventional cell.", "The remaining notes are on the crystal's structure and ground state.", "Nearly all the compounds of Fr from which the hull is built are copies of like elements' compounds, so a missing competing phase is likelier than usual."], "values": {"band_gap_eV": 1.59, "gap_type": "direct", "valence_top_at": "zone-boundary point k = (0, 0, 1.5)", "conduction_bottom_at": "zone-boundary point k = (0, 0, 1.5)", "least_direct_gap_eV": 1.59, "band_gap_with_spin_orbit_eV": 1.53, "least_direct_gap_with_spin_orbit_eV": 1.53}, "structure": {"cell": {"a": 5.983, "c": 21.162}, "sites": [["Fr", "3a", 0, 0, 0], ["K", "6c", 0, 0, 0.4076], ["Ag", "9d", 0.5, 0, 0.5], ["P", "6c", 0, 0, 0.2489]], "relaxed_in": "r²SCAN+rVV10", "starting_structure": "a guess, made by putting other elements into another crystal's structure, with its cell estimated from like compounds, by learned potentials and a fit to DFT's volumes"}, "ground_state": {"method": "r²SCAN+rVV10", "program": "dft", "energy_above_hull_meV_per_atom": 0, "band_gap_eV": 1.22, "band_gap_with_spin_orbit_eV": 1.17, "magnetic_order": "none"}, "run_times": {"this_property": ["HSE06 single point with band energies (8 atoms, 108 k-points, bands at 3 k-points): 21 s on 32 vCPUs (Intel Xeon).", "HSE06 single point with band energies (8 atoms, 25 k-points, bands at 1 k-point): 11 s on 16 vCPUs (AMD EPYC).", "HSE06+SOC single point with band energies (8 atoms, 25 k-points, bands at 1 k-point): 2.1 min on 32 vCPUs (AMD EPYC).", "Together these used 81 vCPU-minutes."]}}